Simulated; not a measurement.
{"film": "amorphous InGaZnO₄ of low density (4.75 g/cm³)", "defect": "one Cl in place of an O", "series": "Cl atoms in place of O in amorphous InGaZnO₄ of low density (4.75 g/cm³), from site to site", "method": "Plane-wave PAW DFT in our DFT code, at the one k-point (¼, ¼, ¼) and at the film's own fixed lattice. r²SCAN found the structures, with the middle of a smooth cutoff at 330 eV in the searches and then at 540 eV. HSE06, DD-PBE0 and HISS are single points at those structures, at 510 eV. DD-PBE0 has 1/ε∞ = 0.337 of exact exchange, by the film's calculated ε∞, and HISS is a double range-separated hybrid. An even number of electrons was relaxed without spin, and then tested for a lower magnetic state in r²SCAN, but not in the hybrids. \"HSE06, relaxed\" is no single point, but has each structure converged again in HSE06. At each charge DFT relaxed starting structures about the site. Where a first round of those gave a form of the wanted sort, with an even number of electrons, a learned potential proposed more. The lowest form of that sort was taken, which needn't be the lowest in the cell. Where hops were searched, it then settled, step by step, into any lower minimum that it reaches with its charge kept, either over less than 0.2 eV or, if that minimum is no hop away, by a way no higher than its lowest hop. The film wasn't annealed about it. At +1 it's the ion Cl⁻ at the chosen O's site, or within 2.5 Å of it. At −1, r²SCAN searched for a form that traps two further electrons on metals, of which one lies within 4.2 Å of that site or of the ion. Where there is none, or the level (+1/−1) lies over the conduction edge, it's a shallow donor as far as this search shows, and any such trap is at most metastable. Its starts had the ion at or beside its site, so that form and level are for an ion that has had no time to diffuse away. Parting into a neutral vacancy and a distant ion is often lower, and is estimated apart, where both were calculated. That adds the vacancy's formation energy to that of the added ion that is its cell's lowest in r²SCAN, with no interaction or barrier. Charge 0 wasn't searched, since all three traps of one electron that we tested gave it to the band in a larger cell. A hop moves the defect by over 1.5 Å, or changes which anions are bonded to each other. It keeps its charge all the way, and in r²SCAN has a barrier back of at least 0.15 eV. Ways on which the charge leaves for a band weren't aimed at, and don't count. A move of under 2.5 Å counts only if the ion both loses a metal and gains one. Changing places with an O was hardly searched. A hop may only cross the void that it's in, and leaving that can take several times as much, so the lowest doesn't show how mobile it is. Its hops were aimed at places between the film's atoms. Most leave its own site vacant, though an O may move in. Those by way of a second vacancy, which may be far lower, weren't searched. A hop's barrier is r²SCAN's highest saddle over the start, with no zero-point energy or correction for images. Where it has several, those within 0.1 eV of that one were tested too, and some lower ones, as where its prefactor is large. Its rate adds the waiting time over any of them that lengthens the wait by a quarter or more in some method. An untested one may still be the slowest. A rate is along that one way, and counts no time in any minimum but the start. A hop's end may fall further. A single hop may be undone, so these aren't the activation energies of diffusion. Climbing-image nudged elastic bands (NEBs) ran towards the likeliest neighbouring minima. A saddle was sought at each hump, and any that converged was relaxed down both sides, until saddles, or NEBs with no hump, joined the two ends, or a few rounds had run. The lowest hops found are given, with each sort of end in turn. Rates are from harmonic transition-state theory with quantum modes and no thermal expansion, times Skodje and Truhlar's tunnelling factor for a parabolic barrier. A prefactor is one saddle's rate divided by exp(−barrier/kT), so it includes the zero-point energy, which the barrier leaves out. Every method's rate has r²SCAN's prefactor, in which any other mode within 15 cm⁻¹ of zero counts as 15. The modes are the whole cell's, at the lower cutoff. Structures and charges are r²SCAN's. A way that was still unjoined after a few rounds of NEBs was dropped, unless those put it under every joined hop, in which case more were run. In, Ga and Zn count as bonded to O, F or N within 2.65, 2.35 and 2.5 Å, and to Cl within 0.35 more. Two anions are bonded within 2.1 Å, or 2.3 with Cl. A metal's count of O leaves out an added O₂. Its bond to O is broken or made if it passes that length by 0.15 Å on both sides.", "film's_making": "The film is modelled by 8 cubic, periodic and stoichiometric cells of 168 atoms, with no surface and no hydrogen of their own. A learned potential cooled each from a melt, at 10 K/ps from 1,900 to 700 K, in a swollen box that it then released, which left it less dense, with wider voids. r²SCAN relaxed the cells to zero pressure, though a cube keeps a shear stress of about 1 GPa, and aged them: it put a vacancy (neutral, and +2) or a proton at each O, or a hydride beside each metal atom, relaxed, undid that and relaxed again, and kept any form that was over 0.04 eV lower with no O–O or metal–metal bond. A wider search can still find lower ones. A sputtered or ALD film isn't made so, and its structure may differ.", "known_errors": "At 14 sites of seven such defects in two compositions, r²SCAN's search was repeated with about twice the starts and paths. Two, of F and Cl in an O's place, found lower starts and hadn't ended. Of the others' 14 lowest barriers, eight stayed within 0.05 eV, and six fell, by 3 to 23%, so a lower hop is often missed. Converged again in cells four times as large, in r²SCAN at the lower cutoff, 13 barriers moved by 0.06 eV (root mean square; 4% of their mean), and one of them by about 20%. Another, which moves 26 atoms, didn't converge there. At the same structures, 94 r²SCAN barriers, none of them O₂'s, differed in VASP by 0.05 eV (root mean square; 4% of their mean), and the oxide ion's by 9%. Against the RPA at the same structures, 131 barriers of F, Cl, N₂ and the oxide ion differed by 8% in r²SCAN, 4% in HSE06, 5% in DD-PBE0 and 14% in HISS (root mean squares, over their mean of 1.3 eV). These defects' prefactors weren't tested, and nor was the harmonic approximation.", "lab_check": "We know of no measured barrier or rate that is surely this defect's, so these values are unchecked.", "cell": {"atoms": "In24 Ga24 Zn24 O96", "side_Å": 13.91, "film's_density_g/cm³": 4.75}, "site": "cell 2, site 135 (GaZn2), an O that was chosen at random, apart from its cell's others", "charges": [{"charge": "+1", "start": {"it_is": "a chloride ion", "its_anions": [{"atom": "Cl", "its_metals_(and_how_many_O_each_has)": "Ga at 2.26 Å (3 O), Zn at 2.42 Å (3 O)", "Bader_charge_e": -0.61}]}, "search": "18 relaxations at neighbouring places, 4 NEBs and 4 saddles, some of which may be the same", "hops": [{"hop": "Cl moves to another place", "its_move_Å": 5.11, "its_metals": {"kept": "Ga", "lost": "Zn", "gained": "Zn"}, "from_its_site_at_the_start_and_the_end_Å": [0.7, 5.0], "an_O_ends_within_1_Å_of_where_it_was": false, "saddles_on_the_way": 1, "film's_change": {"furthest_move": "Cl by 5.11 Å", "move_over_0.5_Å": "1 Cl, 1 Ga and 1 Zn"}, "saddle": {"its_unstable_mode_moves_most": "Cl", "its_anions": [{"atom": "Cl", "its_metals_(and_how_many_O_each_has)": "Ga at 2.16 Å (3 O)", "Bader_charge_e": -0.58}], "atoms_within_3.5_Å_of_the_moving_Cl_xyz": "Cl 0.00 0.00 0.00; Ga -0.50 2.02 0.60; O -2.35 1.60 0.96; O 1.20 2.76 0.45", "imaginary_wavenumber_cm⁻¹": 45}, "end": {"it_is": "a chloride ion", "its_anions": [{"atom": "Cl", "its_metals_(and_how_many_O_each_has)": "Ga at 2.26 Å (3 O), Zn at 2.32 Å (3 O)", "Bader_charge_e": -0.57}]}, "end_over_the_start_eV": {"r²SCAN": 0.59, "HSE06": 0.58, "DD-PBE0": 0.59, "HISS": 0.62, "HSE06, relaxed": 0.57}, "barrier_eV": {"r²SCAN": 1.5, "HSE06": 1.45, "DD-PBE0": 1.49, "HISS": 1.5, "HSE06, relaxed": 1.44}, "barrier's_range_across_methods": {"eV": 0.06, "percent_of_their_mean": 4}, "repeats": [{"method": "r²SCAN in VASP 6.6.1, with its usual PAW potentials (In_d, Ga_d, Zn, O and Cl), at 600 eV and at the same k-point and structures. Where a filled level lies within 0.5 eV of the conduction edge, the lower of a singlet and a triplet is taken. A charged cell's PBEsol start warns of BRMIX, as it begins from neutral atoms.", "barrier_eV": 1.52}], "zero-point_change_eV": 0.0, "rates": {"100 °C": {"prefactor_THz": 18.0, "log10_of_the_rate_per_second": {"r²SCAN": -7.0, "HSE06": -6.3, "DD-PBE0": -6.8, "HISS": -7.0, "HSE06, relaxed": -6.2}, "range_in_decades": 0.8}, "250 °C": {"prefactor_THz": 20.0, "log10_of_the_rate_per_second": {"r²SCAN": -1.2, "HSE06": -0.7, "DD-PBE0": -1.0, "HISS": -1.1, "HSE06, relaxed": -0.6}, "range_in_decades": 0.6}, "400 °C": {"prefactor_THz": 20.0, "log10_of_the_rate_per_second": {"r²SCAN": 2.1, "HSE06": 2.5, "DD-PBE0": 2.2, "HISS": 2.1, "HSE06, relaxed": 2.5}, "range_in_decades": 0.5}}}], "barriers_of_the_other_hops_that_were_found,_in_r²SCAN_at_the_lower_cutoff_eV": [2.02, 2.88]}], "note_on_the_runs": "A run of rough relaxations has up to four, with the time of all and the steps of the longest.", "run_times": ["rough r²SCAN relaxations of a search, in our DFT code, 5 runs (168 atoms): 931 to 3,199 s each on 4 vCPUs (AMD EPYC, Intel Xeon).", "rough r²SCAN bands, with their saddles and descents, in our DFT code, 4 runs (168 atoms): 1,537 to 4,933 s each on 4 vCPUs (Intel Xeon).", "r²SCAN saddle search and single point, in our DFT code (168 atoms): 387 s on 8 vCPUs (AMD EPYC).", "single points in HSE06, DD-PBE0, HISS, with the search for lower states, in our DFT code, 2 runs (168 atoms): 47 s each on one H100.", "HSE06 saddle search and single point, in our DFT code (168 atoms): 45 s on one H100.", "r²SCAN relaxation and single point, in our DFT code (168 atoms): 302 s on 8 vCPUs (AMD EPYC).", "HSE06 relaxation and single point, in our DFT code (168 atoms): 31 s on one H100.", "the whole cell's rough r²SCAN force constants, by finite differences, in our DFT code, 2 runs (168 atoms): 214 s each on one H100."]}